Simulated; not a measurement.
{"series": "Interstitials at the coherent twin boundary on (1 1 2) in bcc Mo", "what_changes": "the guest", "about": "These values are gathered from the members' own records, and the series may have further members that aren't given here. A pair of members is compared in the methods that have both. The methods disagree on it if two put it in opposite orders, each by more than any stated margin, and it's otherwise too close to tell if one is within that margin. Signs are counted likewise. A percentage is null where the mean size is within the margin. Agreement between methods doesn't show that they're right.", "quantities": [{"quantity": "the segregation energy on the lowest site found in the fault's own layers, in eV", "methods_and_checks": ["Each energy is against a site far from the fault, and is negative where the fault binds the guest. r²SCAN relaxed a member in the DFT code, with plane waves and PAW, and any other functional is a single point on that structure, scaled to its own volume but for HSE06 and TASK. These segregation energies haven't been checked against measurements."], "members": [{"member": "interstitial H", "r2SCAN": -0.55, "PBEsol": -0.581, "RPBE": -0.514}, {"member": "interstitial He", "note": "This cell is narrow for an interstitial's strain in a bcc metal, and no wider one was tried.", "r2SCAN": -0.786, "PBEsol": -0.812, "RPBE": -0.784}, {"member": "interstitial B", "note": "This cell is narrow for an interstitial's strain in a bcc metal, and no wider one was tried. Octahedral voids that are alike in the perfect crystal probably differ in this cell by their direction. For N and O in Mo, two such voids far from the twin differ by 0.04 eV in r²SCAN, which is 3% of the main value but can exceed a lesser site's whole energy.", "r2SCAN": -1.294, "PBEsol": -1.27, "RPBE": -1.186}, {"member": "interstitial C", "note": "This cell is narrow for an interstitial's strain in a bcc metal, and no wider one was tried. Octahedral voids that are alike in the perfect crystal probably differ in this cell by their direction. For N and O in Mo, two such voids far from the twin differ by 0.04 eV in r²SCAN, which is 3% of the main value but can exceed a lesser site's whole energy.", "r2SCAN": -1.291, "PBEsol": -1.286, "RPBE": -1.189}, {"member": "interstitial N", "note": "This cell is narrow for an interstitial's strain in a bcc metal, and no wider one was tried. Octahedral voids that are alike in the perfect crystal probably differ in this cell by their direction. For N and O in Mo, two such voids far from the twin differ by 0.04 eV in r²SCAN, which is 3% of the main value but can exceed a lesser site's whole energy.", "r2SCAN": -1.373, "PBEsol": -1.365, "RPBE": -1.264}, {"member": "interstitial O", "note": "This cell is narrow for an interstitial's strain in a bcc metal, and no wider one was tried. Octahedral voids that are alike in the perfect crystal probably differ in this cell by their direction. For N and O in Mo, two such voids far from the twin differ by 0.04 eV in r²SCAN, which is 3% of the main value but can exceed a lesser site's whole energy.", "r2SCAN": -1.503, "PBEsol": -1.478, "RPBE": -1.377}, {"member": "interstitial F", "note": "This cell is narrow for an interstitial's strain in a bcc metal, and no wider one was tried.", "r2SCAN": -1.347, "PBEsol": -1.259, "RPBE": -1.199}], "agreement": {"margin": 0.01, "all methods": {"on_each_member's_sign": {"agree": 7, "disagree": 0}, "on_each_pair's_order": {"agree": 18, "disagree": 2, "too_close_to_tell": 1}}, "PBEsol against r2SCAN": {"on_each_member's_sign": {"agree": 7, "disagree": 0}, "on_each_pair's_order": {"agree": 18, "disagree": 2, "too_close_to_tell": 1}, "mean_difference": 0.0133, "mean_absolute_difference_as_percent_of_the_mean_size": 2.5, "mean_absolute_difference_in_changes_between_members_as_percent_of_their_mean_size": 11.7}, "RPBE against r2SCAN": {"on_each_member's_sign": {"agree": 7, "disagree": 0}, "on_each_pair's_order": {"agree": 19, "disagree": 0, "too_close_to_tell": 2}, "mean_difference": 0.0901, "mean_absolute_difference_as_percent_of_the_mean_size": 7.7, "mean_absolute_difference_in_changes_between_members_as_percent_of_their_mean_size": 15.3}}}]}